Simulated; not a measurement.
{"formula": "BaCuInSn2", "space_group": "Imm2", "property": "Bader charges", "method": {"name": "r²SCAN, with Bader's analysis of the density", "program": "our DFT code", "known_error": "In our tests on over 100 crystals, our DFT code's and VASP's mean charges of an element differed by 0.01 e in the median, and by about 0.3 e at most, in perchlorates, where our DFT code's match a calculation with all the electrons."}, "notes": ["Sites are numbered by element in the order of the structure's list, and are given only where an element's atoms differ by 0.05 e or more.", "A Bader charge is not an oxidation state: in a salt it's usually smaller, and in an alloy it also counts how the atoms share the space.", "Our own script averages the atoms' charges, and gives any maximum of the density on a bond between two like atoms of a non-metal or metalloid to those atoms.", "Electrons between the atoms, as in an electride, count as an atom's unless the density has a maximum there.", "The values leave out spin–orbit coupling."], "values": {"mean_charges_e": {"Ba": 1.24, "Cu": -0.39, "In": -0.05, "Sn": -0.4}, "charges_of_unlike_sites_e": {"Sn1": -0.54, "Sn2": -0.25}, "mean_basin_volumes_Å3": {"Ba": 27.7, "Cu": 19.0, "In": 26.2, "Sn": 30.2}}, "structure": {"cell": {"a": 4.789, "b": 4.914, "c": 11.336}, "sites": [["Ba", "2a", 0, 0, 0], ["Cu", "2a", 0, 0, 0.36], ["In", "2b", 0, 0.5, 0.2593], ["Sn", "2a", 0, 0, 0.5916], ["Sn", "2b", 0, 0.5, 0.7531]], "relaxed_in": "r²SCAN", "starting_structure": "a guess, made by putting other elements into another crystal's structure, and relaxing or resizing it with learned potentials"}, "ground_state": {"method": "r²SCAN", "program": "our DFT code", "energy_above_hull_meV_per_atom": 2, "magnetic_order": "none"}, "run_times": {"this_property": ["Our DFT code, r²SCAN single point with Bader charges (5 atoms, 600 k-points): 37 s on 4 vCPUs (AMD EPYC)."]}}